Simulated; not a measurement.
{"material": "Pm-3m ScPt(110) on P2₁2₁2₁ Ag₂SiO₃(010)", "family": "metals on semiconductors and insulators", "design": {"substrate": "Ag2SiO3", "film": "ScPt", "fit": 1}, "method": "One abrupt interface between two stoichiometric slabs in vacuum, at 0 K, with the film strained to the substrate. Indices are on the axes of each space group's standard setting. Each crystal was relaxed beforehand in r²SCAN+rVV10 in VASP. The learned potential PET-MAD ranked its faces and endings, and with D3 chose the arrangement, and but for magnetic metals and some other magnets set the film's thinning and inner displacements and each slab's far face, which DFT holds as they are. r²SCAN+rVV10 in our DFT code (PAW, 480 eV, dipole correction) relaxed up to 6 Å on each side of the interface, and the same atoms of each slab alone, for up to three pairs of endings. The values are those of the pair with the highest work of separation less the cost of its two cuts, which is the potential's less what the bare slabs gain in DFT. Band edges are those of the unstrained bulk crystals in HSE06, plus any spin–orbit shift from r²SCAN in VASP, lined up by the atoms' potentials in each slab's middle, and followed to the interface along any field there.", "check_against_measurements": {"summary": "The barriers were compared with published measurements on 249 pairs, whatever face was measured and with a pair's two barriers related by its measured gap, and were 0.45 eV off for electrons and 0.53 for holes (root mean square), with the largest misses on wide gaps. Their differences between two substrates under one metal beat predicting none, though for electrons only narrowly without the gaps of over 5 eV, but those between two metals on one substrate didn't: they were 0.44 eV off against 0.38, though 70% of those measured at 0.2 eV or more had the right sign. The works were compared with those of 62 pairs, mostly from liquid drops on ceramics or glass and then raised by 28% (the median by which the solid metals' calculated surface energies exceed their liquids' measured surface tensions), and were 0.76 J/m² too high on average, most of all on nitrides, SiC and diamond, and their differences were worse than predicting none (1.04 against 0.54 J/m²). The dipole is unchecked. Where two metals' barriers were calculated to differ by 0.65 eV or more, the measured difference was typically a third of that, so a ranking of metals is the calculation's, and may not hold in real contacts. The 25 electron barriers that were calculated at 0.6 eV or less, with 1.5 eV or more for holes, were 0.5 eV too low on average. About a fifth of the library was added after this comparison: most of its magnets, ordered alloys and semimetals, every crystal of over 24 atoms, and those with Pr, Nd or a noble gas. Eleven electron barriers with those metals, seven of them Cr's, were then 0.77 eV off, or 0.43 without Cr on BN, which was 2.2 eV too low. Three more were stopped unfinished.", "properties": {"electron barrier": {"bar": "missed, with an error in a change of substrate of 0.63 eV, against a bar of 0.40 and 1.31 for predicting no change", "least_change_taken_as_resolved": "0.65 eV"}, "hole barrier": {"bar": "missed, with an error in a change of substrate of 0.80 eV, against a bar of 0.40 and 1.71 for predicting no change", "least_change_taken_as_resolved": "0.8 eV"}}, "failed": {"a barrier's change between two metals on one substrate": "an error of 0.44 eV, against a bar of 0.40 and 0.38 for predicting no change", "work of separation": "an error in a change of 1.04 J/m², against a bar of 0.45 and 0.54 for predicting no change"}}, "known_limit": "Against measurements of liquid metals on crystals with a gap, this method's works of separation did worse than predicting no change. They are those of ideal, clean faces, and can be many times the measured ones, above all on diamond, SiC and nitrides.", "warnings": ["Nothing tests how far the two crystals would react in time, or whether this interface could be grown. Other faces, endings or oxygen contents can give very different values."], "caution": "Some of these results are doubtful; see the notes after them.", "substrate": {"formula": "Ag2SiO3", "space_group": "P2_12_12_1", "lattice_lengths_A": [4.551, 6.998, 9.953], "face": "(010)", "cells_in_the_ending": 1, "outer_planes_before_relaxing": "AgO, AgSiO at 1.7 Å, O at 2.0 Å, O₂ at 3.0 Å (the cut goes through a plane of Ag₂O, and leaves it partly filled, with AgO)", "on_the_relaxed_bare_face": "each element's outermost atom lies at a depth of 0.0 Å for Ag, 0.4 Å for O and 1.9 Å for Si", "hse06_gap_eV": 2.02, "r2scan_rvv10_gap_without_spin_orbit_coupling_eV": 0.99, "spin_orbit_coupling_included": true, "bare_ionisation_energy_eV": 6.59, "bare_electron_affinity_eV": 4.57}, "film": {"formula": "ScPt", "space_group": "Pm-3m", "lattice_lengths_A": [3.282, 3.282, 3.282], "face": "(110)", "cells_in_the_ending": 1, "outer_planes_before_relaxing": "ScPt, ScPt at 2.3 Å", "on_the_relaxed_bare_face": "each element's outermost atom lies at a depth of 0.0 Å for Sc and 0.3 Å for Pt", "note": "The lattice lengths are the unstrained crystal's, and the bare levels the strained film's.", "bare_work_function_eV": 3.66}, "fit": "3 cells of ScPt(110) on 1 of Ag₂SiO₃(010), with [1-10] along [100], in 45.3 Å² and 114 atoms; the film is strained by +1.1% and −1.9% in the plane and +0.3% along its normal", "values": {"electron_barrier_eV": 0.37, "hole_barrier_eV": 1.65, "work_of_separation_J_per_m2": 2.72, "shortest_distance_across_A": 2.08, "interface_dipole_eV": -1.27}, "standard_errors": {}, "definitions": {"electron_barrier_eV": "The substrate's conduction edge less the Fermi level.", "hole_barrier_eV": "The Fermi level less the substrate's valence edge.", "work_of_separation_J_per_m2": "The energy to part the interface into two relaxed slabs, with the film still strained.", "shortest_distance_across_A": "The shortest distance between an atom of the substrate and one of the film.", "interface_dipole_eV": "How far joining raises the film's levels against the substrate's, from where a common vacuum level puts them."}, "search": ["the learned potential PET-MAD, with D3's dispersion, relaxed 32 placings, and has a work of separation of 2.74 J/m² for this one", "Ag₂SiO₃ ends, before relaxing and in one cell of its face, in AgO, AgSiO at 1.7 Å, O at 2.0 Å, O₂ at 3.0 Å (the cut goes through a plane of Ag₂O, and leaves it partly filled, with AgO)", "ScPt ends, before relaxing and in one cell of its face, in ScPt, ScPt at 2.3 Å"], "other_endings": [], "bonding": "shortest distance across 2.08 Å (Sc–O, the film's atom first); contacts within 1.17 times their covalent radii and 0.7 Å of both atoms' shortest: Sc–O 8.8 per nm² at 2.08–2.68 Å, Pt–O 2.2 per nm² at 2.20 Å, Pt–Ag 4.4 per nm² at 2.62–2.74 Å, Sc–Ag 6.6 per nm² at 3.01–3.02 Å", "structure": {"cell_A": [[4.551, 0.0, 0.0], [0.0, 9.953, 0.0], [0.0, 0.0, 50.4]], "symbols": "Ag O Ag Si O O O O Si Ag Ag O O Ag Ag Si O O O O Si Ag Ag O O Ag Ag Si O O O O Si Ag Ag O O Ag Ag Si O O O O Si Ag Ag O O Ag Ag Si O O O O Si Ag Ag O O Ag Ag Si O O O O Si Ag Ag O O Ag Ag Si O O O O Si Ag O Ag Sc Pt Sc Pt Sc Pt Sc Pt Sc Pt Sc Pt Sc Pt Sc Pt Sc Pt Sc Pt Sc Pt Sc Pt Sc Pt Sc Pt Sc Pt", "substrate_atoms": 84, "positions_from_the_learned_potential_A": [[1.98, 6.81, 7.69], [0.23, 5.71, 7.37], [0.62, 8.76, 9.15], [4.21, 5.6, 8.85], [3.55, 7.1, 9.19], [3.06, 4.46, 9.06], [0.78, 5.33, 10.04], [1.32, 2.73, 10.19], [1.98, 4.21, 10.27], [2.67, 1.15, 10.4], [2.32, 7.5, 10.9], [4.14, 9.67, 10.91], [2.63, 4.5, 11.73], [4.45, 2.78, 11.94], [4.12, 5.96, 12.31], [0.22, 9.34, 12.35], [0.86, 7.84, 12.45], [1.37, 0.5, 12.7], [3.65, 9.44, 13.54], [3.2, 2.1, 13.79], [2.51, 0.63, 13.88], [1.83, 3.81, 13.93], [2.18, 7.18, 14.2], [0.41, 5.34, 14.4], [1.86, 0.36, 15.32], [0.1, 2.2, 15.53], [0.45, 8.78, 15.79], [4.32, 5.61, 15.85], [3.62, 7.08, 15.93], [3.18, 4.46, 16.18], [0.9, 5.49, 17.04], [1.35, 2.88, 17.29], [2.04, 4.35, 17.38], [2.72, 1.17, 17.43], [2.37, 7.75, 17.7], [4.14, 9.59, 17.9], [2.69, 4.61, 18.82], [4.45, 2.77, 19.03], [4.1, 6.15, 19.29], [0.23, 9.32, 19.35], [0.93, 7.85, 19.43], [1.38, 0.51, 19.68], [3.65, 9.44, 20.54], [3.2, 2.1, 20.79], [2.51, 0.63, 20.88], [1.83, 3.81, 20.93], [2.18, 7.18, 21.2], [0.41, 5.34, 21.4], [1.86, 0.36, 22.32], [0.1, 2.2, 22.52], [0.45, 8.78, 22.79], [4.32, 5.61, 22.84], [3.62, 7.08, 22.93], [3.18, 4.46, 23.18], [0.9, 5.49, 24.04], [1.35, 2.88, 24.29], [2.04, 4.35, 24.38], [2.72, 1.17, 24.43], [2.37, 7.75, 24.7], [4.14, 9.59, 24.9], [2.69, 4.61, 25.82], [4.45, 2.77, 26.02], [4.1, 6.15, 26.29], [0.23, 9.32, 26.34], [0.93, 7.85, 26.43], [1.39, 0.5, 26.68], [3.68, 9.45, 27.56], [3.2, 2.08, 27.8], [2.51, 0.61, 27.88], [1.8, 3.73, 27.91], [2.18, 7.29, 28.17], [0.51, 5.32, 28.45], [1.85, 0.32, 29.31], [0.06, 2.16, 29.58], [0.2, 9.35, 30.56], [4.31, 5.72, 29.78], [3.68, 7.19, 29.79], [3.08, 4.61, 30.04], [0.82, 5.64, 31.13], [1.14, 3.1, 31.38], [2.0, 4.47, 31.26], [2.55, 8.03, 31.56], [3.08, 4.56, 32.54], [2.64, 0.94, 31.4], [4.32, 2.87, 43.03], [2.04, 4.53, 42.75], [2.05, 2.87, 40.66], [4.32, 4.53, 40.69], [4.33, 2.87, 38.37], [2.05, 4.53, 38.37], [2.04, 2.83, 36.08], [4.25, 4.56, 36.06], [4.47, 2.77, 33.06], [1.64, 4.56, 34.18], [4.32, 6.19, 43.03], [2.04, 7.85, 42.75], [2.05, 6.19, 40.66], [4.32, 7.85, 40.69], [4.33, 6.19, 38.37], [2.05, 7.85, 38.37], [2.01, 6.21, 36.16], [4.28, 7.86, 36.01], [4.21, 6.2, 33.43], [1.91, 7.81, 34.09], [4.32, 9.51, 43.03], [2.04, 1.21, 42.75], [2.05, 9.51, 40.66], [4.32, 1.21, 40.69], [4.33, 9.51, 38.37], [2.05, 1.21, 38.37], [2.03, 9.51, 36.12], [4.33, 1.17, 36.0], [4.28, 9.49, 33.59], [2.02, 1.17, 34.04]], "relaxed_positions_A": [[1.98, 6.81, 7.69], [0.23, 5.71, 7.37], [0.62, 8.76, 9.15], [4.21, 5.6, 8.85], [3.55, 7.1, 9.19], [3.06, 4.46, 9.06], [0.78, 5.33, 10.04], [1.32, 2.73, 10.19], [1.98, 4.21, 10.27], [2.67, 1.15, 10.4], [2.32, 7.5, 10.9], [4.14, 9.67, 10.91], [2.63, 4.5, 11.73], [4.45, 2.78, 11.94], [4.12, 5.96, 12.31], [0.22, 9.34, 12.35], [0.86, 7.84, 12.45], [1.37, 0.5, 12.7], [3.65, 9.44, 13.54], [3.2, 2.1, 13.79], [2.51, 0.63, 13.88], [1.83, 3.81, 13.93], [2.18, 7.18, 14.2], [0.41, 5.34, 14.4], [1.86, 0.36, 15.32], [0.1, 2.2, 15.53], [0.45, 8.78, 15.79], [4.32, 5.61, 15.85], [3.62, 7.08, 15.93], [3.18, 4.46, 16.18], [0.9, 5.49, 17.04], [1.35, 2.88, 17.29], [2.04, 4.35, 17.38], [2.72, 1.17, 17.43], [2.37, 7.75, 17.7], [4.14, 9.59, 17.9], [2.69, 4.61, 18.82], [4.45, 2.77, 19.03], [4.1, 6.15, 19.29], [0.23, 9.32, 19.35], [0.93, 7.85, 19.43], [1.38, 0.51, 19.68], [3.65, 9.44, 20.54], [3.2, 2.1, 20.79], [2.51, 0.63, 20.88], [1.83, 3.81, 20.93], [2.18, 7.18, 21.2], [0.41, 5.34, 21.4], [1.86, 0.36, 22.32], [0.1, 2.2, 22.52], [0.45, 8.78, 22.79], [4.32, 5.61, 22.84], [3.62, 7.08, 22.93], [3.18, 4.46, 23.18], [0.9, 5.49, 24.04], [1.35, 2.88, 24.29], [2.04, 4.35, 24.38], [2.72, 1.17, 24.43], [2.37, 7.75, 24.7], [4.14, 9.59, 24.9], [2.69, 4.61, 25.82], [4.45, 2.77, 26.02], [4.1, 6.15, 26.29], [0.23, 9.32, 26.34], [0.93, 7.85, 26.43], [1.39, 0.5, 26.66], [3.67, 9.45, 27.55], [3.2, 2.09, 27.78], [2.51, 0.62, 27.86], [1.8, 3.72, 27.91], [2.19, 7.31, 28.18], [0.55, 5.35, 28.42], [1.84, 0.34, 29.29], [0.07, 2.05, 29.6], [0.3, 9.31, 30.65], [4.34, 5.72, 29.76], [3.7, 7.19, 29.78], [3.12, 4.6, 30.02], [0.86, 5.65, 31.09], [1.18, 3.11, 31.39], [2.04, 4.47, 31.23], [2.61, 7.98, 31.57], [3.1, 4.58, 32.51], [2.69, 0.91, 31.41], [4.31, 2.89, 43.03], [2.03, 4.54, 42.75], [2.04, 2.88, 40.66], [4.31, 4.54, 40.69], [4.31, 2.88, 38.37], [2.04, 4.54, 38.37], [2.02, 2.85, 36.1], [4.25, 4.56, 36.09], [4.48, 2.81, 33.01], [1.67, 4.57, 34.18], [4.31, 6.2, 43.03], [2.03, 7.86, 42.75], [2.04, 6.2, 40.66], [4.31, 7.86, 40.69], [4.31, 6.2, 38.37], [2.04, 7.86, 38.37], [2.0, 6.22, 36.16], [4.25, 7.87, 36.04], [4.22, 6.17, 33.43], [1.84, 7.83, 34.07], [4.31, 9.52, 43.03], [2.03, 1.22, 42.75], [2.04, 9.52, 40.66], [4.31, 1.22, 40.69], [4.31, 9.52, 38.37], [2.04, 1.22, 38.37], [2.0, 9.52, 36.11], [4.29, 1.19, 36.04], [4.25, 9.52, 33.59], [1.99, 1.21, 34.04]], "largest_force_eV_per_A": 0.064}, "notes_on_the_results": {"warnings": ["Ag₂SiO₃'s bare levels, and so the dipole, are those of its partly filled plane, and may be far from a real surface's. So may the line-up, where the crystals hardly bond.", "The joined cell has rearranged, moving an atom of Ag in Ag₂SiO₃ by 3.7 Å, and another search could end elsewhere.", "The crystals have begun to react or mix, and the values include that. These atoms have lost at least half of their shortest bonds to their own crystal, and are bonded to the other: 1 Ag of Ag₂SiO₃ (from O to Pt).", "Alone, the slab of Ag₂SiO₃ has rearranged, moving an atom of Ag by 2.4 Å. Its bare levels are that slab's, and the work is measured against it."]}, "run_times": ["structure search with the learned potential PET-MAD and D3 (114 atoms): 325 s on 16 vCPUs (AMD EPYC).", "r²SCAN+rVV10 potentials and edges of a bulk crystal in our DFT code (24 atoms): 16 s on 16 vCPUs (AMD EPYC).", "HSE06 band edges of a bulk crystal in our DFT code (24 atoms): 9 s on 60 vCPUs (AMD EPYC).", "r²SCAN+rVV10 relaxation of a slab in our DFT code, 3 runs (30 to 114 atoms): 48 to 489 s each on 16 vCPUs (Intel Xeon).", "r²SCAN+rVV10 single point of a slab in our DFT code, 3 runs (30 to 114 atoms): 92 to 350 s each on 16 vCPUs (Intel Xeon)."]}